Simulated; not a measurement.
{"material": "Pnma Sr₂Sn(001) on R-3m Ca₂PI(10-11)", "family": "junctions of semiconductors and insulators", "design": {"substrate": "Ca2PI", "film": "Sr2Sn", "fit": 1}, "method": "One abrupt interface between two stoichiometric slabs in vacuum, at 0 K, with the film strained to the substrate. Indices are on the axes of each space group's standard setting. Each crystal was relaxed beforehand in r²SCAN+rVV10 in VASP. The learned potential PET-MAD ranked its faces and endings, and with D3 chose the arrangement, and but for magnetic metals and some other magnets set the film's thinning and inner displacements and each slab's far face, which DFT holds as they are. r²SCAN+rVV10 in our DFT code (PAW, 480 eV, dipole correction) relaxed up to 6 Å on each side of the interface, and the same atoms of each slab alone, for up to three pairs of endings. The values are those of the pair with the highest work of separation less the cost of its two cuts, which is the potential's less what the bare slabs gain in DFT. Band edges are those of the unstrained bulk crystals in HSE06, plus any spin–orbit shift from r²SCAN in VASP, lined up by the atoms' potentials in each slab's middle, and followed to the interface along any field there.", "check_against_measurements": {"summary": "The valence offsets were compared with published measurements on 103 pairs, whatever face was measured, and the conduction offsets on 40, many of them derived from measured gaps. They were 0.91 and 0.93 eV off (root mean square). Half of the valence offsets were within 0.38 eV, but 19 missed by over 1 eV, and the worst by 3.9 eV. Sorted afterwards, those with a face that is said to be made neutral by a partly filled plane, or with a warning of a field, did no better than predicting no change, and those with a gap of over 6 eV were about 1.2 eV off. The work and the dipole are unchecked. About a fifth of the library was added after this comparison: most of its magnets, ordered alloys and semimetals, every crystal of over 24 atoms, and those with Pr, Nd or a noble gas.", "properties": {"valence offset": {"bar": "missed, with a mean error in a change of 0.92 eV, against a bar of 0.35 and 1.76 for predicting no change", "least_change_taken_as_resolved": "0.95 eV"}, "conduction offset": {"bar": "missed, with a mean error in a change of 0.70 eV, against a bar of 0.35 and 1.42 for predicting no change", "least_change_taken_as_resolved": "0.95 eV"}}}, "known_limit": "Our DFT code often warns that a k-mesh, which is shifted off Γ, lacks the crystal's symmetry. For 107 bulk crystals with that warning, the HSE06 gaps were within 0.1 eV of VASP's. Its effect on the slabs is untested.", "warnings": ["Nothing tests how far the two crystals would react in time, or whether this interface could be grown. Other faces, endings or oxygen contents can give very different values."], "caution": "Some of these results are doubtful; see the notes after them.", "substrate": {"formula": "Ca2PI", "space_group": "R-3m", "lattice_lengths_A": [4.289, 4.289, 22.14], "face": "(10-11)", "cells_in_the_ending": 2, "outer_planes_before_relaxing": "I, Ca₂ at 0.8 Å, P₂ at 1.8 Å, Ca₂ at 2.8 Å", "on_the_relaxed_bare_face": "each element's outermost atom lies at a depth of 0.0 Å for I, 1.1 Å for Ca and 1.8 Å for P", "hse06_gap_eV": 2.32, "r2scan_rvv10_gap_without_spin_orbit_coupling_eV": 1.91, "spin_orbit_coupling_included": true, "bare_ionisation_energy_eV": 4.54, "bare_electron_affinity_eV": 2.22}, "film": {"formula": "Sr2Sn", "space_group": "Pnma", "lattice_lengths_A": [8.388, 5.35, 10.078], "face": "(001)", "cells_in_the_ending": 1, "outer_planes_before_relaxing": "Sr, Sn at 0.7 Å, Sr at 1.1 Å, Sr at 2.6 Å", "on_the_relaxed_bare_face": "each element's outermost atom lies at a depth of 0.0 Å for Sr and 0.7 Å for Sn", "note": "The lattice lengths are the unstrained crystal's, and the bare levels the strained film's.", "hse06_gap_eV": 0.53, "r2scan_rvv10_gap_without_spin_orbit_coupling_eV": 0.47, "spin_orbit_coupling_included": true, "bare_ionisation_energy_eV": 2.64, "bare_electron_affinity_eV": 2.11}, "fit": "3 cells of Sr₂Sn(001) on 4 of Ca₂PI(10-11), with [1-10] along [2-31-1], in 128.4 Å² and 170 atoms; the film is strained by −0.8% and −3.9% in the plane and +2.0% along its normal", "values": {"valence_offset_eV": 1.95, "conduction_offset_eV": 0.15, "work_of_separation_J_per_m2": 0.76, "shortest_distance_across_A": 3.05, "interface_dipole_eV": 0.04, "alignment": "staggered (type II), with the lower conduction edge in Ca₂PI and the higher valence edge in Sr₂Sn"}, "standard_errors": {}, "definitions": {"valence_offset_eV": "The film's valence edge less the substrate's.", "conduction_offset_eV": "The film's conduction edge less the substrate's.", "work_of_separation_J_per_m2": "The energy to part the interface into two relaxed slabs, with the film still strained.", "shortest_distance_across_A": "The shortest distance between an atom of the substrate and one of the film.", "interface_dipole_eV": "How far joining raises the film's levels against the substrate's, from where a common vacuum level puts them."}, "search": ["the learned potential PET-MAD, with D3's dispersion, relaxed 32 placings, and has a work of separation of 0.81 J/m² for this one", "Ca₂PI(10-11) is made neutral by a partly filled outer plane, and ends, before relaxing and in 2 cells of its face, in I, Ca₂ at 0.8 Å, P₂ at 1.8 Å, Ca₂ at 2.8 Å", "Sr₂Sn ends, before relaxing and in one cell of its face, in Sr, Sn at 0.7 Å, Sr at 1.1 Å, Sr at 2.6 Å"], "other_endings": [], "bonding": "shortest distance across 3.05 Å (Sr–P, the film's atom first); contacts within 1.17 times their covalent radii and 0.7 Å of both atoms' shortest: Sr–P 2.3 per nm² at 3.05–3.17 Å, Sn–Ca 2.3 per nm² at 3.10–3.42 Å, Sr–I 4.7 per nm² at 3.28–3.86 Å, Sr–Ca 4.7 per nm² at 3.53–4.05 Å", "structure": {"cell_A": [[-6.434, -7.483, 0.0], [10.723, -7.483, 0.0], [0.0, 0.0, 57.6]], "symbols": "I Ca Ca P P Ca Ca I I Ca Ca P P Ca Ca I I Ca Ca P P Ca Ca I I Ca Ca P P Ca Ca I I Ca Ca P P Ca Ca I I Ca Ca P P Ca Ca I I Ca Ca P P Ca Ca I I Ca Ca P P Ca Ca I I Ca Ca P P Ca Ca I I Ca Ca P P Ca Ca I Sr Sn Sr Sr Sn Sr Sr Sn Sr Sr Sn Sr Sr Sn Sr Sr Sn Sr Sr Sn Sr Sr Sn Sr Sr Sn Sr Sr Sn Sr Sr Sn Sr Sr Sn Sr Sr Sn Sr Sr Sn Sr Sr Sn Sr Sr Sn Sr Sr Sn Sr Sr Sn Sr Sr Sn Sr Sr Sn Sr Sr Sn Sr Sr Sn Sr Sr Sn Sr Sr Sn Sr Sr Sn Sr Sr Sn Sr Sr Sn Sr Sr Sn Sr Sr Sn Sr Sr Sn Sr", "substrate_atoms": 80, "positions_from_the_learned_potential_A": [[-4.31, -6.24, 7.02], [-2.3, -4.02, 8.14], [4.44, -11.48, 8.11], [-0.01, -2.61, 8.85], [6.44, -9.87, 8.98], [4.24, -8.31, 9.76], [8.64, -8.42, 9.91], [-2.12, -5.93, 10.72], [4.27, -13.4, 10.72], [0.02, -3.46, 11.56], [6.42, -10.9, 11.61], [4.27, -9.3, 12.53], [8.59, -9.34, 12.57], [6.43, -7.73, 13.53], [0.0, -0.25, 13.53], [0.0, -5.28, 14.38], [-4.29, -5.28, 14.38], [4.29, -10.3, 15.22], [-2.14, -2.82, 15.22], [6.43, -8.71, 16.21], [0.0, -1.23, 16.21], [0.0, -7.12, 17.2], [-4.29, -7.12, 17.2], [4.29, -12.15, 18.04], [-2.14, -4.66, 18.04], [6.43, -9.69, 18.88], [-0.0, -2.21, 18.88], [8.61, -8.11, 19.91], [4.26, -8.08, 19.88], [4.3, -13.99, 20.87], [-2.12, -6.5, 20.84], [6.42, -11.48, 21.54], [0.02, -4.03, 21.8], [8.65, -9.12, 22.53], [4.19, -9.13, 22.47], [2.15, -7.47, 23.66], [-2.19, -7.42, 23.55], [-4.15, -5.55, 24.18], [-0.08, -6.05, 24.78], [3.91, -10.93, 25.05], [4.26, -6.24, 7.02], [-0.16, -11.5, 8.14], [2.29, -3.99, 8.11], [2.14, -10.09, 8.85], [-2.14, -9.87, 8.98], [-4.34, -8.31, 9.76], [0.06, -8.42, 9.91], [6.45, -5.93, 10.72], [2.13, -5.92, 10.72], [2.16, -10.94, 11.56], [4.27, -3.42, 11.61], [2.13, -1.82, 12.53], [0.01, -9.34, 12.57], [-2.14, -7.73, 13.53], [2.14, -7.73, 13.53], [2.14, -12.76, 14.38], [4.29, -5.28, 14.38], [2.14, -2.82, 15.22], [-0.0, -10.3, 15.22], [-2.14, -8.71, 16.21], [2.14, -8.71, 16.21], [8.58, -7.12, 17.2], [4.29, -7.12, 17.2], [2.14, -4.66, 18.04], [6.43, -4.66, 18.04], [-2.14, -9.69, 18.88], [2.14, -9.69, 18.88], [0.0, -8.12, 19.94], [-4.3, -8.09, 19.91], [2.09, -6.5, 20.87], [6.45, -6.55, 20.8], [4.34, -4.0, 21.6], [2.04, -11.57, 21.69], [-0.02, -9.02, 22.66], [2.18, -1.56, 22.57], [-6.35, -7.46, 23.76], [6.42, -7.66, 23.48], [4.31, -5.95, 23.97], [8.47, -6.0, 24.48], [2.48, -3.55, 25.26], [-2.39, -9.71, 50.58], [3.07, -5.22, 49.8], [1.36, -11.22, 49.79], [1.46, -3.01, 48.07], [-0.25, -9.02, 47.8], [4.82, -4.67, 46.98], [2.29, -10.91, 45.59], [2.29, -2.75, 44.88], [-0.94, -9.21, 44.48], [3.74, -5.01, 42.99], [0.51, -11.47, 42.58], [0.51, -3.32, 41.87], [-1.99, -9.56, 40.45], [3.02, -5.24, 39.74], [1.24, -11.25, 39.34], [1.56, -2.98, 37.84], [-0.21, -8.99, 37.44], [4.79, -4.67, 36.73], [2.29, -10.91, 35.31], [2.29, -2.75, 34.6], [-0.94, -9.21, 34.2], [3.74, -5.01, 32.7], [0.51, -11.47, 32.3], [0.51, -3.32, 31.59], [-2.04, -9.52, 30.24], [2.99, -5.34, 29.59], [1.63, -11.1, 29.14], [-0.17, -1.75, 26.2], [-0.11, -8.91, 27.51], [5.06, -4.4, 27.24], [-3.82, -4.72, 50.58], [-4.79, -7.72, 49.8], [-0.07, -6.24, 49.79], [4.32, -12.99, 48.07], [-1.68, -4.03, 47.8], [-3.04, -7.16, 46.98], [0.86, -5.92, 45.59], [5.15, -12.73, 44.88], [-2.37, -4.22, 44.48], [-4.12, -7.51, 42.99], [-0.92, -6.49, 42.58], [3.37, -13.3, 41.87], [-3.42, -4.57, 40.45], [-4.84, -7.73, 39.74], [-0.19, -6.26, 39.34], [4.42, -12.96, 37.84], [-1.64, -4.0, 37.44], [-3.07, -7.17, 36.73], [0.86, -5.92, 35.31], [5.15, -12.73, 34.6], [-2.37, -4.22, 34.2], [-4.12, -7.51, 32.7], [-0.92, -6.49, 32.3], [3.37, -13.3, 31.59], [-3.5, -4.85, 30.15], [-5.09, -7.99, 29.41], [-0.11, -5.96, 28.84], [4.63, -12.9, 27.57], [-2.33, -4.33, 26.73], [-2.91, -7.88, 26.54], [5.47, -7.21, 50.58], [4.5, -10.21, 49.8], [9.22, -8.73, 49.79], [2.89, -8.0, 48.07], [7.61, -6.53, 47.8], [6.25, -9.65, 46.98], [-0.57, -0.93, 45.59], [3.72, -7.74, 44.88], [6.92, -6.72, 44.48], [5.17, -10.0, 42.99], [8.38, -8.98, 42.58], [1.94, -8.31, 41.87], [5.87, -7.06, 40.45], [4.45, -10.23, 39.74], [9.11, -8.76, 39.34], [2.99, -7.97, 37.84], [7.65, -6.49, 37.44], [6.22, -9.66, 36.73], [-0.57, -0.93, 35.31], [3.72, -7.74, 34.6], [6.92, -6.72, 34.2], [5.17, -10.0, 32.7], [8.38, -8.98, 32.3], [1.94, -8.31, 31.59], [5.84, -6.99, 30.22], [4.73, -10.09, 29.42], [8.74, -9.06, 29.18], [2.88, -8.01, 27.15], [7.81, -6.45, 27.51], [6.41, -9.15, 26.21]], "relaxed_positions_A": [[-4.31, -6.24, 7.02], [-2.3, -4.02, 8.14], [4.44, -11.48, 8.11], [-0.01, -2.61, 8.85], [6.44, -9.87, 8.98], [4.24, -8.31, 9.76], [8.64, -8.42, 9.91], [-2.12, -5.93, 10.72], [4.27, -13.4, 10.72], [0.02, -3.46, 11.56], [6.42, -10.9, 11.61], [4.27, -9.3, 12.53], [8.59, -9.34, 12.57], [6.43, -7.73, 13.53], [0.0, -0.25, 13.53], [0.0, -5.28, 14.38], [-4.29, -5.28, 14.38], [4.29, -10.3, 15.22], [-2.14, -2.82, 15.22], [6.43, -8.71, 16.21], [0.0, -1.23, 16.21], [0.0, -7.12, 17.2], [-4.29, -7.12, 17.2], [4.29, -12.15, 18.04], [-2.14, -4.66, 18.04], [6.43, -9.69, 18.88], [0.0, -2.21, 18.88], [8.61, -8.11, 19.88], [4.27, -8.09, 19.85], [4.3, -14.01, 20.9], [-2.11, -6.51, 20.86], [6.43, -11.49, 21.54], [0.01, -4.04, 21.74], [8.66, -9.14, 22.53], [4.2, -9.13, 22.46], [2.17, -7.47, 23.63], [-2.19, -7.42, 23.54], [-4.16, -5.56, 24.2], [-0.05, -6.15, 24.92], [3.96, -10.97, 25.0], [4.26, -6.24, 7.02], [-0.16, -11.5, 8.14], [2.29, -3.99, 8.11], [2.14, -10.09, 8.85], [-2.14, -9.87, 8.98], [-4.34, -8.31, 9.76], [0.06, -8.42, 9.91], [6.45, -5.93, 10.72], [2.13, -5.92, 10.72], [2.16, -10.94, 11.56], [4.27, -3.42, 11.61], [2.13, -1.82, 12.53], [0.01, -9.34, 12.57], [-2.14, -7.73, 13.53], [2.14, -7.73, 13.53], [2.14, -12.76, 14.38], [4.29, -5.28, 14.38], [2.14, -2.82, 15.22], [0.0, -10.3, 15.22], [-2.14, -8.71, 16.21], [2.14, -8.71, 16.21], [8.58, -7.12, 17.2], [4.29, -7.12, 17.2], [2.14, -4.66, 18.04], [6.43, -4.66, 18.04], [-2.14, -9.69, 18.88], [2.14, -9.69, 18.88], [0.0, -8.12, 19.91], [-4.29, -8.09, 19.88], [2.1, -6.51, 20.9], [6.45, -6.57, 20.81], [4.36, -4.02, 21.62], [2.04, -11.59, 21.65], [-0.01, -9.01, 22.69], [2.19, -1.57, 22.57], [-6.36, -7.48, 23.71], [6.43, -7.68, 23.45], [4.35, -5.97, 24.05], [8.46, -6.01, 24.49], [2.43, -3.55, 25.2], [-2.41, -9.69, 50.6], [3.05, -5.21, 49.82], [1.33, -11.21, 49.81], [1.44, -2.99, 48.09], [-0.27, -9.0, 47.81], [4.8, -4.65, 47.0], [2.27, -10.89, 45.61], [2.27, -2.74, 44.9], [-0.96, -9.19, 44.49], [3.72, -5.0, 43.0], [0.49, -11.46, 42.6], [0.49, -3.3, 41.89], [-2.01, -9.54, 40.47], [3.0, -5.22, 39.76], [1.22, -11.23, 39.35], [1.54, -2.96, 37.86], [-0.24, -8.97, 37.46], [4.77, -4.65, 36.74], [2.27, -10.89, 35.33], [2.27, -2.74, 34.62], [-0.96, -9.19, 34.21], [3.72, -5.0, 32.72], [0.49, -11.46, 32.31], [0.49, -3.3, 31.6], [-2.04, -9.52, 30.27], [2.97, -5.33, 29.57], [1.6, -11.09, 29.17], [-0.19, -1.72, 26.21], [-0.11, -8.89, 27.47], [5.01, -4.36, 27.26], [-3.84, -4.7, 50.6], [-4.81, -7.7, 49.82], [-0.1, -6.22, 49.81], [4.3, -12.97, 48.09], [-1.7, -4.01, 47.81], [-3.06, -7.14, 47.0], [0.84, -5.9, 45.61], [5.13, -12.71, 44.9], [-2.39, -4.21, 44.49], [-4.14, -7.49, 43.0], [-0.94, -6.47, 42.6], [3.35, -13.28, 41.89], [-3.44, -4.55, 40.47], [-4.86, -7.71, 39.76], [-0.21, -6.24, 39.35], [4.4, -12.94, 37.86], [-1.66, -3.98, 37.46], [-3.09, -7.15, 36.74], [0.84, -5.9, 35.33], [5.13, -12.71, 34.62], [-2.39, -4.21, 34.21], [-4.14, -7.49, 32.72], [-0.94, -6.47, 32.31], [3.35, -13.28, 31.6], [-3.52, -4.81, 30.19], [-5.09, -7.97, 29.39], [-0.13, -5.98, 28.93], [4.62, -12.86, 27.6], [-2.32, -4.34, 26.72], [-2.93, -7.86, 26.58], [5.45, -7.19, 50.6], [4.48, -10.19, 49.82], [9.2, -8.71, 49.81], [2.87, -7.98, 48.09], [7.59, -6.51, 47.81], [6.23, -9.63, 47.0], [-0.59, -0.91, 45.61], [3.7, -7.72, 44.9], [6.9, -6.7, 44.49], [5.15, -9.98, 43.0], [8.36, -8.96, 42.6], [1.92, -8.29, 41.89], [5.85, -7.04, 40.47], [4.43, -10.21, 39.76], [9.08, -8.74, 39.35], [2.97, -7.95, 37.86], [7.63, -6.48, 37.46], [6.2, -9.64, 36.74], [-0.59, -0.91, 35.33], [3.7, -7.72, 34.62], [6.9, -6.7, 34.21], [5.15, -9.98, 32.72], [8.36, -8.96, 32.31], [1.92, -8.29, 31.6], [5.83, -6.98, 30.27], [4.7, -10.08, 29.42], [8.75, -9.01, 29.21], [2.93, -8.0, 27.24], [7.76, -6.44, 27.48], [6.4, -9.18, 26.25]], "largest_force_eV_per_A": 0.026}, "notes_on_the_results": {"warnings": ["Ca₂PI's bare levels, and so the dipole, are those of its partly filled plane, and may be far from a real surface's. So may the line-up, where the crystals hardly bond.", "The joined cell has rearranged, moving an atom of Sr in Sr₂Sn by 2.5 Å, and another search could end elsewhere."]}, "run_times": ["structure search with the learned potential PET-MAD and D3 (170 atoms): 366 s on 16 vCPUs (AMD EPYC).", "r²SCAN+rVV10 potentials and edges of a bulk crystal in our DFT code, 2 runs (4 to 12 atoms): 5 to 6 s each on 16 vCPUs (AMD EPYC).", "HSE06 band edges of a bulk crystal in our DFT code, 2 runs (4 to 12 atoms): 7 to 15 s each on 16 vCPUs (AMD EPYC, Intel Xeon).", "r²SCAN+rVV10 relaxation of a slab in our DFT code, 3 runs (80 to 170 atoms): 57 to 607 s each on 16 vCPUs (AMD EPYC).", "r²SCAN+rVV10 single point of a slab in our DFT code, 3 runs (80 to 170 atoms): 67 to 225 s each on 16 vCPUs (AMD EPYC, Intel Xeon)."]}